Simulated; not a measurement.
{"formula": "KGdBeF6", "space_group": "P2_1/m", "property": "magnetic ordering temperature, exchange couplings and magnons", "method": {"name": "r²SCAN fit to collinear orders' energies, with a classical Monte Carlo", "program": "The DFT code and UppASD 6.0.2", "known_error": "Our tests had too few crystals with such spins to give its error."}, "notes": ["These values belong to the calculated collinear order, which may well not be the real one, and another order would have others.", "The couplings are from the energies of collinear orders, with the relaxed crystal held. 17 runs were made, in cells of up to 36 atoms. The k-meshes have 18 to 36 points.", "The model leaves out anisotropy, which can hold a collinear order against a small gain.", "The Curie–Weiss temperature is much rougher than an ordering temperature, and can have the wrong sign where couplings compete.", "A coupling's neighbours are the number of such pairs that an atom of its first site has, on average.", "With the same couplings, quantum spins S would have mean-field and Curie–Weiss temperatures (S + 1)/S times as large as these classical ones.", "The model leaves out the spins' dipolar energy, which matters where they order at a few kelvin.", "The remaining notes are on the crystal's structure and ground state.", "The gap of a halide in r²SCAN is typically 25 to 35% too narrow, by our tests.", "r²SCAN can choose the wrong magnetic order, or give one to a crystal that really has none."], "caution": "Some of these results are doubtful; see the notes after them.", "values": {"curie_temperature_K": null, "mean_field_temperature_K": null, "curie_weiss_temperature_K": -0.28, "model_keeps_the_order": false, "magnon_bandwidth_meV": null, "mean_spins_with_what_they_induce_μB": {"Gd": 7.0}, "chief_couplings": [{"pair": "Gd–Gd", "distance_Å": 3.81, "neighbours": 2, "J_meV": -0.04}, {"pair": "Gd–Gd", "distance_Å": 5.92, "neighbours": 2, "J_meV": 0.0}, {"pair": "Gd–Gd", "distance_Å": 5.98, "neighbours": 2, "J_meV": 0.0}, {"pair": "Gd–Gd", "distance_Å": 6.0, "neighbours": 2, "J_meV": 0.0}, {"pair": "Gd–Gd", "distance_Å": 6.32, "neighbours": 2, "J_meV": 0.0}, {"pair": "Gd–Gd", "distance_Å": 6.96, "neighbours": 2, "J_meV": 0.0}, {"pair": "Gd–Gd", "distance_Å": 7.03, "neighbours": 2, "J_meV": 0.0}]}, "structure": {"cell": {"a": 6.316, "b": 5.923, "c": 7.03, "beta": 112.61}, "sites": [["K", "2e", 0.0693, 0.25, 0.2082], ["Gd", "2e", 0.3849, 0.25, 0.8193], ["Be", "2e", 0.7644, 0.25, 0.5324], ["F", "2e", 0.5439, 0.25, 0.5739], ["F", "2e", 0.9792, 0.25, 0.7379], ["F", "4f", 0.2266, 0.5405, 0.5965], ["F", "4f", 0.3151, 0.5023, 0.0383]], "relaxed_in": "r²SCAN", "starting_structure": "a guess, made by putting other elements into another crystal's structure, and relaxing or resizing it with learned potentials"}, "ground_state": {"method": "r²SCAN", "program": "dft", "energy_above_hull_meV_per_atom": 0, "magnetic_order": "ferromagnetic", "kind_of_order_is_decided_in_this_method": false}, "notes_on_the_results": {"notes": ["They are fitted to E = −Σ J e·e over pairs of unit vectors, so a positive J favours parallel spins. There are 7 couplings, out to 7.0 Å, which take in those of longer bonds. The fit misses the energies by 0.00 meV per spin, where those energies span 0.08 meV per spin. One of the orders lies 0.07 meV per spin below the calculated order.", "All of one atom's couplings add up to: Gd −0.07 meV.", "Cooled in UppASD, the model ends in another collinear order, 0.07 meV per spin below this order. In that state the Gd–Gd pairs at 3.81 Å that are parallel in this order have a mean cosine of −1.00, and the Gd–Gd pairs at 6.96 Å that are parallel in this order have a mean cosine of −1.00.", "In a classical Monte Carlo (UppASD) the cooled state orders at 0.07 K, against 0.28 K in mean field. Since that state isn't the collinear order that was calculated, neither of its temperatures is given as a value.", "The remaining notes are on the crystal's structure and ground state.", "The magnetic order is undecided, since the lowest states are too close to rank with confidence.", "The gap depends on the order: in r²SCAN and on the same k-points, another state, with opposed spins and no net moment, has a gap that is 0.09 eV wider."]}, "run_times": {"this_property": ["r²SCAN single point, 2 runs (18 atoms, 36 k-points, spin-polarised): 20 to 31 s each on 4 vCPUs (Intel Xeon).", "r²SCAN single point, 15 runs (36 atoms, spin-polarised): from 10 s (18 k-points) to 21 s (24 k-points) on 16 vCPUs (Intel Xeon), summing to 3.2 min.", "UppASD, classical Heisenberg Monte Carlo temperature scan with the model's ground state (2 spins and 14 couplings per cell, supercells of some thousands of spins): 23 s on 16 vCPUs (AMD EPYC).", "Together these used 62 vCPU-minutes."]}}